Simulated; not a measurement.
{"material": "Pm-3m FeNi₃(100) on P2/c InTaO₄(010)", "family": "metals on semiconductors and insulators", "design": {"substrate": "InTaO4", "film": "FeNi3", "fit": 1}, "method": "One abrupt interface between two stoichiometric slabs in vacuum, at 0 K, with the film strained to the substrate. Indices are on the axes of each space group's standard setting. Each crystal was relaxed beforehand in r²SCAN+rVV10 in VASP. The learned potential PET-MAD ranked its faces and endings, and with D3 chose the arrangement, and but for magnetic metals and some other magnets set the film's thinning and inner displacements and each slab's far face, which DFT holds as they are. r²SCAN+rVV10 in our DFT code (PAW, 480 eV, dipole correction) relaxed up to 6 Å on each side of the interface, and the same atoms of each slab alone, for up to three pairs of endings. The values are those of the pair with the highest work of separation less the cost of its two cuts, which is the potential's less what the bare slabs gain in DFT. Band edges are those of the unstrained bulk crystals in HSE06, plus any spin–orbit shift from r²SCAN in VASP, lined up by the atoms' potentials in each slab's middle, and followed to the interface along any field there.", "check_against_measurements": {"summary": "The barriers were compared with published measurements on 249 pairs, whatever face was measured and with a pair's two barriers related by its measured gap, and were 0.45 eV off for electrons and 0.53 for holes (root mean square), with the largest misses on wide gaps. Their differences between two substrates under one metal beat predicting none, though for electrons only narrowly without the gaps of over 5 eV, but those between two metals on one substrate didn't: they were 0.44 eV off against 0.38, though 70% of those measured at 0.2 eV or more had the right sign. The works were compared with those of 62 pairs, mostly from liquid drops on ceramics or glass and then raised by 28% (the median by which the solid metals' calculated surface energies exceed their liquids' measured surface tensions), and were 0.76 J/m² too high on average, most of all on nitrides, SiC and diamond, and their differences were worse than predicting none (1.04 against 0.54 J/m²). The dipole is unchecked. Where two metals' barriers were calculated to differ by 0.65 eV or more, the measured difference was typically a third of that, so a ranking of metals is the calculation's, and may not hold in real contacts. The 25 electron barriers that were calculated at 0.6 eV or less, with 1.5 eV or more for holes, were 0.5 eV too low on average. About a fifth of the library was added after this comparison: most of its magnets, ordered alloys and semimetals, every crystal of over 24 atoms, and those with Pr, Nd or a noble gas. Eleven electron barriers with those metals, seven of them Cr's, were then 0.77 eV off, or 0.43 without Cr on BN, which was 2.2 eV too low. Three more were stopped unfinished.", "properties": {"electron barrier": {"bar": "missed, with an error in a change of substrate of 0.63 eV, against a bar of 0.40 and 1.31 for predicting no change", "least_change_taken_as_resolved": "0.65 eV"}, "hole barrier": {"bar": "missed, with an error in a change of substrate of 0.80 eV, against a bar of 0.40 and 1.71 for predicting no change", "least_change_taken_as_resolved": "0.8 eV"}}, "failed": {"a barrier's change between two metals on one substrate": "an error of 0.44 eV, against a bar of 0.40 and 0.38 for predicting no change", "work of separation": "an error in a change of 1.04 J/m², against a bar of 0.45 and 0.54 for predicting no change"}}, "known_limit": "Against measurements of liquid metals on crystals with a gap, this method's works of separation did worse than predicting no change. They are those of ideal, clean faces, and can be many times the measured ones, above all on diamond, SiC and nitrides.", "warnings": ["Nothing tests how far the two crystals would react in time, or whether this interface could be grown. Other faces, endings or oxygen contents can give very different values."], "substrate": {"formula": "InTaO4", "space_group": "P2/c", "lattice_lengths_A": [4.837, 5.782, 5.162], "face": "(010)", "cells_in_the_ending": 1, "outer_planes_before_relaxing": "O₂, In at 0.3 Å, Ta at 1.2 Å, O₂ at 1.6 Å", "on_the_relaxed_bare_face": "each element's outermost atom lies at a depth of 0.0 Å for O, 0.5 Å for In and 1.1 Å for Ta", "hse06_gap_eV": 5.36, "r2scan_rvv10_gap_without_spin_orbit_coupling_eV": 4.31, "spin_orbit_coupling_included": true, "bare_ionisation_energy_eV": 8.05, "bare_electron_affinity_eV": 2.7}, "film": {"formula": "FeNi3", "space_group": "Pm-3m", "lattice_lengths_A": [3.505, 3.505, 3.505], "face": "(100)", "cells_in_the_ending": 1, "outer_planes_before_relaxing": "FeNi, Ni₂ at 1.8 Å", "on_the_relaxed_bare_face": "each element's outermost atom lies at a depth of 0.0 Å for Fe and 0.1 Å for Ni", "note": "The lattice lengths are the unstrained crystal's, and the bare levels the strained film's.", "bare_work_function_eV": 4.83}, "fit": "2 cells of FeNi₃(100) on 1 of InTaO₄(010), with [01-1] along [100], in 25.0 Å² and 80 atoms; the film is strained by +4.3% and −2.6% in the plane and −1.0% along its normal", "values": {"electron_barrier_eV": 1.4, "hole_barrier_eV": 3.96, "work_of_separation_J_per_m2": 2.02, "shortest_distance_across_A": 1.95, "interface_dipole_eV": 0.73}, "standard_errors": {"work_of_separation_J_per_m2": 0.02, "electron_barrier_eV": 0.12, "hole_barrier_eV": 0.12, "interface_dipole_eV": 0.13, "shortest_distance_across_A": 0.01}, "definitions": {"electron_barrier_eV": "The substrate's conduction edge less the Fermi level.", "hole_barrier_eV": "The Fermi level less the substrate's valence edge.", "work_of_separation_J_per_m2": "The energy to part the interface into two relaxed slabs, with the film still strained.", "shortest_distance_across_A": "The shortest distance between an atom of the substrate and one of the film.", "interface_dipole_eV": "How far joining raises the film's levels against the substrate's, from where a common vacuum level puts them.", "standard_errors": "Rough allowances for tied endings, a field in a slab, charge in r²SCAN's bands or a semimetal's gap on the k-mesh. They aren't statistical, and leave out the method's own error."}, "search": ["the learned potential PET-MAD, with D3's dispersion, relaxed 32 placings of 2 pairs of endings, and has a work of separation of 2.71 J/m² for this one", "InTaO₄ ends, before relaxing and in one cell of its face, in O₂, In at 0.3 Å, Ta at 1.2 Å, O₂ at 1.6 Å", "FeNi₃ ends, before relaxing and in one cell of its face, in FeNi, Ni₂ at 1.8 Å", "the potential has no spin, and was given Cr in place of Fe", "in the search, ferromagnetic FeNi₃ kept its bulk's structure throughout"], "other_endings": ["in the same DFT with FeNi₃ ending in Ni₂, FeNi at 1.8 Å, which ranks 0.03 J/m² behind: electron barrier 1.64 eV, hole barrier 3.72 eV, dipole +0.46 eV and work of separation 1.97 J/m², with a bare work function of 4.80 eV for FeNi₃ and Ni–O nearest across (its joined cell's furthest atom, of O, moved 0.17 Å)", "another pair of endings ties with the first, in this ranking or in the potential's alone, so its values could have come first"], "bonding": "shortest distance across 1.95 Å (Fe–O, the film's atom first); contacts within 1.17 times their covalent radii and 0.7 Å of both atoms' shortest: Fe–O 8.0 per nm² at 1.95 Å, Ni–In 8.0 per nm² at 2.87–2.89 Å", "structure": {"cell_A": [[4.837, 0.0, 0.0], [0.12, 5.161, 0.0], [0.0, 0.0, 50.4]], "symbols": "O O In Ta O O O O Ta In O O O O In Ta O O O O Ta In O O O O In Ta O O O O Ta In O O O O In Ta O O O O Ta In O O Ni Ni Fe Ni Ni Ni Fe Ni Ni Ni Fe Ni Ni Ni Fe Ni Ni Ni Fe Ni Ni Ni Fe Ni Ni Ni Fe Ni Ni Ni Fe Ni", "substrate_atoms": 48, "positions_from_the_learned_potential_A": [[1.3, 2.28, 7.31], [3.59, 0.31, 7.31], [4.92, 3.88, 7.85], [2.45, 1.29, 8.43], [1.47, 4.89, 8.95], [3.54, 2.85, 8.95], [3.47, 0.31, 10.1], [1.43, 2.28, 10.1], [2.51, 3.87, 10.55], [4.87, 1.29, 11.35], [3.74, 3.09, 11.73], [1.27, 4.65, 11.73], [1.21, 2.07, 13.08], [3.69, 0.51, 13.08], [0.09, 3.87, 13.42], [2.45, 1.29, 14.28], [1.49, 4.84, 14.69], [3.53, 2.91, 14.69], [3.47, 0.33, 15.87], [1.43, 2.25, 15.87], [2.51, 3.87, 16.29], [0.03, 1.29, 17.15], [3.75, 3.09, 17.49], [1.27, 4.65, 17.49], [1.21, 2.07, 18.86], [3.69, 0.51, 18.86], [0.09, 3.87, 19.2], [2.45, 1.29, 20.06], [1.49, 4.84, 20.48], [3.53, 2.91, 20.48], [3.47, 0.33, 21.66], [1.43, 2.25, 21.66], [2.51, 3.87, 22.07], [0.03, 1.29, 22.93], [3.75, 3.09, 23.27], [1.27, 4.65, 23.27], [1.22, 2.07, 24.65], [3.68, 0.51, 24.66], [0.09, 3.87, 24.93], [2.45, 1.29, 25.84], [1.47, 4.83, 26.26], [3.55, 2.9, 26.25], [3.5, 0.32, 27.42], [1.41, 2.25, 27.43], [2.52, 3.87, 27.76], [0.03, 1.29, 28.76], [3.6, 3.07, 29.11], [1.42, 4.66, 29.11], [2.51, 3.86, 43.09], [0.09, 3.86, 43.09], [1.33, 5.15, 41.35], [1.27, 2.57, 41.35], [2.51, 3.86, 39.61], [0.09, 3.86, 39.61], [1.33, 5.15, 37.88], [1.27, 2.57, 37.88], [2.51, 3.86, 36.14], [0.09, 3.86, 36.14], [1.33, 5.15, 34.41], [1.27, 2.57, 34.41], [2.51, 3.86, 32.67], [0.09, 3.86, 32.67], [1.33, 5.15, 30.94], [1.27, 2.57, 30.94], [0.03, 1.28, 43.09], [2.45, 1.28, 43.09], [3.69, 2.57, 41.35], [3.75, 5.15, 41.35], [0.03, 1.28, 39.61], [2.45, 1.28, 39.61], [3.69, 2.57, 37.88], [3.75, 5.15, 37.88], [0.03, 1.28, 36.14], [2.45, 1.28, 36.14], [3.69, 2.57, 34.41], [3.75, 5.15, 34.41], [0.03, 1.28, 32.67], [2.45, 1.28, 32.67], [3.69, 2.57, 30.94], [3.75, 5.15, 30.94]], "relaxed_positions_A": [[1.3, 2.28, 7.31], [3.59, 0.31, 7.31], [4.92, 3.88, 7.85], [2.45, 1.29, 8.43], [1.47, 4.89, 8.95], [3.54, 2.85, 8.95], [3.47, 0.31, 10.1], [1.43, 2.28, 10.1], [2.51, 3.87, 10.55], [4.87, 1.29, 11.35], [3.74, 3.09, 11.73], [1.27, 4.65, 11.73], [1.21, 2.07, 13.08], [3.69, 0.51, 13.08], [0.09, 3.87, 13.42], [2.45, 1.29, 14.28], [1.49, 4.84, 14.69], [3.53, 2.91, 14.69], [3.47, 0.33, 15.87], [1.43, 2.25, 15.87], [2.51, 3.87, 16.29], [0.03, 1.29, 17.15], [3.75, 3.09, 17.49], [1.27, 4.65, 17.49], [1.21, 2.07, 18.86], [3.69, 0.51, 18.86], [0.09, 3.87, 19.2], [2.45, 1.29, 20.06], [1.49, 4.84, 20.48], [3.53, 2.91, 20.48], [3.47, 0.33, 21.66], [1.43, 2.25, 21.66], [2.51, 3.87, 22.07], [0.03, 1.29, 22.93], [3.75, 3.09, 23.27], [1.27, 4.65, 23.27], [1.22, 2.07, 24.63], [3.68, 0.5, 24.63], [0.09, 3.87, 24.96], [2.45, 1.29, 25.83], [1.48, 4.84, 26.23], [3.54, 2.89, 26.23], [3.49, 0.34, 27.42], [1.41, 2.24, 27.41], [2.51, 3.87, 27.77], [0.04, 1.29, 28.76], [3.65, 3.14, 29.07], [1.37, 4.6, 29.06], [2.51, 3.86, 43.14], [0.09, 3.86, 43.14], [1.33, 5.15, 41.4], [1.27, 2.57, 41.4], [2.51, 3.86, 39.66], [0.09, 3.86, 39.66], [1.33, 5.15, 37.93], [1.27, 2.57, 37.93], [2.51, 3.86, 36.19], [0.09, 3.86, 36.19], [1.33, 5.13, 34.45], [1.27, 2.58, 34.47], [2.51, 3.86, 32.69], [0.09, 3.86, 32.7], [1.37, 5.17, 30.93], [1.24, 2.48, 31.09], [0.03, 1.28, 43.14], [2.45, 1.28, 43.14], [3.69, 2.57, 41.4], [3.75, 5.15, 41.4], [0.03, 1.28, 39.66], [2.45, 1.28, 39.66], [3.69, 2.57, 37.93], [3.75, 5.15, 37.93], [0.03, 1.28, 36.19], [2.45, 1.28, 36.19], [3.69, 2.58, 34.45], [3.75, 5.14, 34.47], [0.03, 1.28, 32.76], [2.45, 1.28, 32.76], [3.64, 2.55, 30.93], [3.78, 5.24, 31.08]], "largest_force_eV_per_A": 0.055}, "run_times": ["structure search with the learned potential PET-MAD and D3 (80 atoms): 169 s on 16 vCPUs (AMD EPYC).", "r²SCAN+rVV10 potentials and edges of a bulk crystal in our DFT code (12 atoms): 5 s on 16 vCPUs (AMD EPYC).", "HSE06 band edges of a bulk crystal in our DFT code (12 atoms): 8 s on 16 vCPUs (AMD EPYC).", "r²SCAN+rVV10 relaxation of a slab in our DFT code, 5 runs (32 to 80 atoms): 39 to 1,387 s each on 16 vCPUs (Intel Xeon).", "r²SCAN+rVV10 single point of a slab in our DFT code, 5 runs (32 to 80 atoms): 76 to 803 s each on 16 vCPUs (Intel Xeon)."]}